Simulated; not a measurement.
{"formula": "Sc3Ag2Al", "space_group": "Cmmm", "property": "Bader charges", "method": {"name": "r²SCAN, with Bader's analysis of the density", "program": "our DFT code", "known_error": "In our tests on over 100 crystals, our DFT code's and VASP's mean charges of an element differed by 0.01 e in the median, and by about 0.3 e at most, in perchlorates, where our DFT code's match a calculation with all the electrons."}, "notes": ["A Bader charge is not an oxidation state: in a salt it's usually smaller, and in an alloy it also counts how the atoms share the space.", "Our own script averages the atoms' charges, and gives any maximum of the density on a bond between two like atoms of a non-metal or metalloid to those atoms.", "Electrons between the atoms, as in an electride, count as an atom's unless the density has a maximum there."], "caution": "The crystal's structure or ground state is in some doubt; see the notes after the results.", "values": {"mean_charges_e": {"Sc": 1.48, "Ag": -1.59, "Al": -1.28}, "mean_basin_volumes_Å3": {"Sc": 12.3, "Ag": 27.8, "Al": 26.5}}, "structure": {"cell": {"a": 4.832, "b": 14.514, "c": 3.391}, "sites": [["Sc", "2a", 0, 0, 0], ["Sc", "4i", 0, 0.3318, 0], ["Ag", "4j", 0, 0.1596, 0.5], ["Al", "2c", 0.5, 0, 0.5]], "relaxed_in": "r²SCAN", "starting_structure": "a guess, made by putting other elements into another crystal's structure, and relaxing or resizing it with learned potentials"}, "ground_state": {"method": "r²SCAN", "program": "our DFT code", "energy_above_hull_meV_per_atom": 0, "magnetic_order": "none"}, "notes_on_the_results": {"notes": ["The remaining notes are on the crystal's structure and ground state.", "Learned potentials relaxed some other structures of this formula and put them higher, and DFT didn't calculate them, so one may still be lower."]}, "run_times": {"this_property": ["Our DFT code, r²SCAN single point with Bader charges (6 atoms, 720 k-points): 19 s on 4 vCPUs (AMD EPYC)."]}}